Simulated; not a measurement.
{"series": "Local modes of Pt_Si–F_i in silicon, by charge", "what_changes": "the charge", "about": "These values are gathered from the members' own records, and the series may have further members that aren't given here. A pair of members is compared in the methods that have both. The methods disagree on it if two put it in opposite orders, each by more than any stated margin, and it's otherwise too close to tell if one is within that margin. Signs are counted likewise. A percentage is null where the mean size is within the margin. Agreement between methods doesn't show that they're right.", "quantities": [{"quantity": "the harmonic wavenumber of the highest local vibrational mode of the defect's light atoms and their neighbours, in cm⁻¹", "methods_and_checks": ["Plane-wave PAW DFT in VASP, by finite displacements, in cells of 64 to 224 sites. Each method relaxes the defect itself, on one fixed lattice. A mode counts as local only outside the host's phonon bands, so a defect with none may still vibrate faster than one whose mode lies in a gap between them. Another method's value is for the mode that is highest in r²SCAN, though it may not be that method's own highest. It's r²SCAN's value times their ratio, which may be from a smaller cell or fewer k-points. A small v is a vacancy. For modes of heavier atoms, r²SCAN passed a check against 45 measured lines in semiconductors, with none in an oxide. It found no mode for one. Its harmonic values of the rest were 2.0% off on average and 9% at worst, and its changes between defects in one host were 8% off, with the right sign in 269 of the 270 that were over 3%. HSE06 was about 2% off, and PBEsol and RPBE 3 to 4% too low."], "members": [{"member": "-1", "note": "In r²SCAN it lies 46% above the host's phonon bands. The light atom with the largest share is F (59%), which is nearest to Si at 1.64 Å.", "r²SCAN": 759.0, "HSE06": 765.0, "PBEsol": 710.0, "RPBE": 707.0}, {"member": "0", "note": "In r²SCAN it lies 10% above the host's phonon bands. The light atom with the largest share is F (63%), which is nearest to Si at 1.72 Å and Si at 1.84 Å.", "r²SCAN": 572.0, "HSE06": 568.0, "PBEsol": 543.0, "RPBE": 540.0}, {"member": "+1", "note": "In r²SCAN it lies 53% above the host's phonon bands. The light atom with the largest share is F (60%), which is nearest to Si at 1.63 Å.", "r²SCAN": 792.0, "HSE06": 797.0, "PBEsol": 748.0, "RPBE": 749.0}], "agreement": {"margin": 10.0, "all methods": {"on_each_member's_sign": {"agree": 3, "disagree": 0}, "on_each_pair's_order": {"agree": 3, "disagree": 0}}, "HSE06 against r²SCAN": {"on_each_member's_sign": {"agree": 3, "disagree": 0}, "on_each_pair's_order": {"agree": 3, "disagree": 0}, "mean_difference": 2.33, "mean_absolute_difference_as_percent_of_the_mean_size": 0.7, "mean_absolute_difference_in_changes_between_members_as_percent_of_their_mean_size": 4.5}, "PBEsol against r²SCAN": {"on_each_member's_sign": {"agree": 3, "disagree": 0}, "on_each_pair's_order": {"agree": 3, "disagree": 0}, "mean_difference": -40.7, "mean_absolute_difference_as_percent_of_the_mean_size": 5.7, "mean_absolute_difference_in_changes_between_members_as_percent_of_their_mean_size": 9.1}, "RPBE against r²SCAN": {"on_each_member's_sign": {"agree": 3, "disagree": 0}, "on_each_pair's_order": {"agree": 3, "disagree": 0}, "mean_difference": -42.3, "mean_absolute_difference_as_percent_of_the_mean_size": 6.0, "mean_absolute_difference_in_changes_between_members_as_percent_of_their_mean_size": 9.1}}}]}